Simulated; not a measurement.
{"series": "Local modes of F_O–H_i(-1) across hosts", "what_changes": "the host", "about": "These values are gathered from the members' own records, and the series may have further members that aren't given here. A pair of members is compared in the methods that have both. The methods disagree on it if two put it in opposite orders, each by more than any stated margin, and it's otherwise too close to tell if one is within that margin. Signs are counted likewise. A percentage is null where the mean size is within the margin. Agreement between methods doesn't show that they're right.", "quantities": [{"quantity": "the harmonic wavenumber of the highest local vibrational mode of the defect's light atoms and their neighbours, in cm⁻¹", "methods_and_checks": ["Plane-wave PAW DFT in VASP, by finite displacements, in cells of 64 to 224 sites. Each method relaxes the defect itself, on one fixed lattice. A mode counts as local only outside the host's phonon bands, so a defect with none may still vibrate faster than one whose mode lies in a gap between them. Another method's value is for the mode that is highest in r²SCAN, though it may not be that method's own highest. It's r²SCAN's value times their ratio, which may be from a smaller cell or fewer k-points. A small v is a vacancy. For modes of H, r²SCAN passed a check against 43 measured lines, mostly stretches, in Si, Ge, III–V and II–VI compounds and oxides. Taking the anharmonic fundamental where one is given, it was 3.3% off on average and 12% at worst, and its changes between defects in one host were 15% off, with the right sign in all 61 that were over 3%. Ten of those stretches have only a harmonic value, which was 5% too high on average. With the same anharmonic shifts, HSE06 was about 4% off (mostly too high), PBEsol 6% (mostly too low) and RPBE 3%."], "members": [{"member": "bixbyite Sc₂O₃", "note": "In r²SCAN it lies 100% above the host's phonon bands. The light atom with the largest share is H (98%), which is nearest to Sc at 1.96 Å and Sc at 2.10 Å.", "r²SCAN": 1406.0, "HSE06": 1427.0, "PBEsol": 1339.0, "RPBE": 1382.0}, {"member": "zircon, ZrSiO₄", "note": "In r²SCAN it lies 107% above the host's phonon bands. The light atom with the largest share is H (97%), which is nearest to Si at 1.46 Å. A small gap between its levels may soften it.", "r²SCAN": 2279.0, "HSE06": 2313.0, "PBEsol": 2135.0, "RPBE": 2224.0}], "agreement": {"margin": 10.0, "all methods": {"on_each_member's_sign": {"agree": 2, "disagree": 0}, "on_each_pair's_order": {"agree": 1, "disagree": 0}}, "HSE06 against r²SCAN": {"on_each_member's_sign": {"agree": 2, "disagree": 0}, "on_each_pair's_order": {"agree": 1, "disagree": 0}, "mean_difference": 27.5, "mean_absolute_difference_as_percent_of_the_mean_size": 1.5, "mean_absolute_difference_in_changes_between_members_as_percent_of_their_mean_size": 1.5}, "PBEsol against r²SCAN": {"on_each_member's_sign": {"agree": 2, "disagree": 0}, "on_each_pair's_order": {"agree": 1, "disagree": 0}, "mean_difference": -106.0, "mean_absolute_difference_as_percent_of_the_mean_size": 5.7, "mean_absolute_difference_in_changes_between_members_as_percent_of_their_mean_size": 8.8}, "RPBE against r²SCAN": {"on_each_member's_sign": {"agree": 2, "disagree": 0}, "on_each_pair's_order": {"agree": 1, "disagree": 0}, "mean_difference": -39.5, "mean_absolute_difference_as_percent_of_the_mean_size": 2.1, "mean_absolute_difference_in_changes_between_members_as_percent_of_their_mean_size": 3.6}}}]}